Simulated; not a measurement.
{"material": "I4mm Pb₂ZrTiO₆(110) [perovskite (100)] on P6₃/mmc Na₃P(0001)", "family": "junctions of semiconductors and insulators", "design": {"substrate": "Na3P", "film": "Pb2ZrTiO6", "fit": 1}, "method": "One abrupt interface between two stoichiometric slabs in vacuum, at 0 K, with the film strained to the substrate. Indices are on the axes of each space group's standard setting. Each crystal was relaxed beforehand in r²SCAN+rVV10 in VASP. The learned potential PET-MAD ranked its faces and endings, and with D3 chose the arrangement, and but for magnetic metals and some other magnets set the film's thinning and inner displacements and each slab's far face, which DFT holds as they are. r²SCAN+rVV10 in our DFT code (PAW, 480 eV, dipole correction) relaxed up to 6 Å on each side of the interface, and the same atoms of each slab alone, for up to three pairs of endings. The values are those of the pair with the highest work of separation less the cost of its two cuts, which is the potential's less what the bare slabs gain in DFT. Band edges are those of the unstrained bulk crystals in HSE06, plus any spin–orbit shift, lined up by the atoms' potentials in each slab's middle, and followed to the interface along any field there. The spin–orbit shifts of Pb₂ZrTiO₆ are HSE06's own, on that build. They're how far the whole zone's edges move, against the mean potential, when the coupling is turned on.", "check_against_measurements": {"summary": "The valence offsets were compared with published measurements on 103 pairs, whatever face was measured, and the conduction offsets on 40, many of them derived from measured gaps. They were 0.91 and 0.93 eV off (root mean square). Half of the valence offsets were within 0.38 eV, but 19 missed by over 1 eV, and the worst by 3.9 eV. Sorted afterwards, those with a face that is said to be made neutral by a partly filled plane, or with a warning of a field, did no better than predicting no change, and those with a gap of over 6 eV were about 1.2 eV off. The work and the dipole are unchecked. About a fifth of the library was added after this comparison: most of its magnets, ordered alloys and semimetals, every crystal of over 24 atoms, and those with Pr, Nd or a noble gas.", "properties": {"valence offset": {"bar": "missed, with a mean error in a change of 0.92 eV, against a bar of 0.35 and 1.76 for predicting no change", "least_change_taken_as_resolved": "0.95 eV"}, "conduction offset": {"bar": "missed, with a mean error in a change of 0.70 eV, against a bar of 0.35 and 1.42 for predicting no change", "least_change_taken_as_resolved": "0.95 eV"}}}, "known_limit": "Our DFT code often warns that a k-mesh, which is shifted off Γ, lacks the crystal's symmetry. For 107 bulk crystals with that warning, the HSE06 gaps were within 0.1 eV of VASP's. Its effect on the slabs is untested.", "warnings": ["Pb₂ZrTiO₆ is a small ordered cell, which stands for a crystal whose mixed atoms are usually disordered. Its gap and band edges may differ from a random one's by a few tenths of an eV.", "Nothing tests how far the two crystals would react in time, or whether this interface could be grown. Other faces, endings or oxygen contents can give very different values."], "caution": "Some of these results are doubtful; see the notes after them.", "substrate": {"formula": "Na3P", "space_group": "P6_3/mmc", "lattice_lengths_A": [4.899, 4.899, 8.735], "face": "(0001)", "cells_in_the_ending": 1, "outer_planes_before_relaxing": "Na, NaP at 1.5 Å, Na at 2.9 Å", "on_the_relaxed_bare_face": "each element's outermost atom lies at a depth of 0.0 Å for Na and 1.4 Å for P", "hse06_gap_eV": 1.16, "r2scan_rvv10_gap_without_spin_orbit_coupling_eV": 1.0, "spin_orbit_coupling_included": false, "bare_ionisation_energy_eV": 3.0, "bare_electron_affinity_eV": 1.84}, "film": {"formula": "Pb2ZrTiO6", "space_group": "I4mm", "lattice_lengths_A": [5.683, 5.683, 8.287], "face": "(110)", "cells_in_the_ending": 1, "outer_planes_before_relaxing": "ZrTiO₄, Pb₂O₂ at 2.0 Å", "on_the_relaxed_bare_face": "each element's outermost atom lies at a depth of 0.0 Å for O, 0.2 Å for Zr, 0.2 Å for Ti and 1.6 Å for Pb", "note": "The lattice lengths are the unstrained crystal's, and the bare levels the strained film's.", "hse06_gap_eV": 3.11, "r2scan_rvv10_gap_without_spin_orbit_coupling_eV": 2.58, "spin_orbit_coupling_included": true, "bare_ionisation_energy_eV": 5.95, "bare_electron_affinity_eV": 2.84}, "fit": "3 cells of Pb₂ZrTiO₆(110) on 5 of Na₃P(0001), with [001] along [1-100], in 103.9 Å² and 270 atoms; the film is strained by +2.4% and +1.6% in the plane and −1.2% along its normal", "values": {"valence_offset_eV": -2.08, "conduction_offset_eV": -0.12, "work_of_separation_J_per_m2": 1.32, "shortest_distance_across_A": 2.23, "interface_dipole_eV": 0.88, "alignment": "between types I and II, as the two conduction edges are nearly level"}, "standard_errors": {}, "definitions": {"valence_offset_eV": "The film's valence edge less the substrate's.", "conduction_offset_eV": "The film's conduction edge less the substrate's.", "work_of_separation_J_per_m2": "The energy to part the interface into two relaxed slabs, with the film still strained.", "shortest_distance_across_A": "The shortest distance between an atom of the substrate and one of the film.", "interface_dipole_eV": "How far joining raises the film's levels against the substrate's, from where a common vacuum level puts them."}, "search": ["the learned potential PET-MAD, with D3's dispersion, relaxed 32 placings of 2 pairs of endings, and has a work of separation of 1.40 J/m² for this one", "Na₃P ends, before relaxing and in one cell of its face, in Na, NaP at 1.5 Å, Na at 2.9 Å", "Pb₂ZrTiO₆ ends, before relaxing and in one cell of its face, in ZrTiO₄, Pb₂O₂ at 2.0 Å", "Pb₂ZrTiO₆'s indices are on its ordered cell's axes, and its (110) is the (100) face of its parent perovskite"], "other_endings": ["in the same DFT with Pb₂ZrTiO₆ ending in Pb₂O₂, ZrTiO₄ at 2.1 Å, which ranks 0.56 J/m² behind: valence offset −1.69 eV, conduction offset +0.26 eV, dipole +0.96 eV and work of separation 0.78 J/m², with a bare ionisation energy of 5.65 eV for Pb₂ZrTiO₆ and O–Na nearest across (its joined cell's furthest atom, of Na, moved 1.12 Å; less sure, for a slab that may have changed form)"], "bonding": "shortest distance across 2.23 Å (O–Na, the film's atom first); contacts within 1.17 times their covalent radii and 0.7 Å of both atoms' shortest: O–Na 21.2 per nm² at 2.23–2.61 Å, Ti–P 1.0 per nm² at 2.51 Å, Zr–P 1.9 per nm² at 2.71–2.81 Å, Ti–Na 1.9 per nm² at 2.99–3.58 Å, Zr–Na 1.9 per nm² at 3.04–3.77 Å", "structure": {"cell_A": [[0.0, 8.485, 0.0], [-12.248, -4.243, 0.0], [0.0, 0.0, 57.6]], "symbols": "Na Na P Na Na Na P Na Na Na P Na Na Na P Na Na Na P Na Na Na P Na Na Na P Na Na Na P Na Na Na P Na Na Na P Na Na Na P Na Na Na P Na Na Na P Na Na Na P Na Na Na P Na Na Na P Na Na Na P Na Na Na P Na Na Na P Na Na Na P Na Na Na P Na Na Na P Na Na Na P Na Na Na P Na Na Na P Na Na Na P Na Na Na P Na Na Na P Na Na Na P Na Na Na P Na O Pb Pb O Zr Ti O O O O O Pb Pb O Zr Ti O O O O O Pb Pb O Zr Ti O O O O O Pb Pb O Zr Ti O O O O O Pb Pb O Zr Ti O O O O O Pb Pb O Zr Ti O O O O O Pb Pb O Zr Ti O O O O O Pb Pb O Zr Ti O O O O O Pb Pb O Zr Ti O O O O O Pb Pb O Zr Ti O O O O O Pb Pb O Zr Ti O O O O O Pb Pb O Zr Ti O O O O O Pb Pb O Zr Ti O O O O O Pb Pb O Zr Ti O O O O O Pb Pb O Zr Ti O O O O", "substrate_atoms": 120, "positions_from_the_learned_potential_A": [[-7.35, 1.42, 6.81], [-9.8, 0.0, 8.29], [-9.8, 2.83, 8.23], [-7.36, 1.41, 9.74], [-9.81, 2.83, 11.13], [-9.8, -0.0, 12.6], [-7.35, 1.41, 12.6], [-9.8, 2.83, 14.08], [-7.35, 1.41, 15.5], [-9.8, -0.0, 16.97], [-9.8, 2.83, 16.97], [-7.35, 1.41, 18.44], [-9.8, 2.83, 19.87], [-9.8, -0.0, 21.34], [-7.35, 1.41, 21.34], [-9.8, 2.83, 22.81], [-7.35, 1.41, 24.24], [-9.8, -0.0, 25.71], [-9.8, 2.83, 25.71], [-7.2, 1.48, 27.23], [-9.67, 3.0, 28.56], [-9.89, 0.13, 29.36], [-7.55, 1.39, 30.05], [-10.43, 3.58, 31.56], [-2.45, 1.42, 6.81], [-4.9, 0.0, 8.29], [-4.9, 2.83, 8.23], [-2.46, 1.41, 9.74], [-4.91, 2.83, 11.13], [-4.9, -0.0, 12.6], [-2.45, 1.41, 12.6], [-4.9, 2.83, 14.08], [-2.45, 1.41, 15.5], [-4.9, -0.0, 16.97], [-4.9, 2.83, 16.97], [-2.45, 1.41, 18.44], [-4.9, 2.83, 19.87], [-4.9, -0.0, 21.34], [-2.45, 1.41, 21.34], [-4.9, 2.83, 22.81], [-2.45, 1.41, 24.24], [-4.9, -0.0, 25.71], [-4.9, 2.83, 25.71], [-2.43, 1.29, 27.15], [-4.5, 2.98, 28.82], [-4.77, 0.04, 30.08], [-2.34, 1.34, 29.92], [-6.06, 3.32, 31.76], [-4.9, 5.66, 6.81], [-7.35, 4.24, 8.29], [-7.35, -1.41, 8.23], [-4.91, 5.65, 9.74], [-7.36, -1.41, 11.13], [-7.35, 4.24, 12.6], [-4.9, 5.66, 12.6], [-7.35, -1.41, 14.08], [-4.9, 5.66, 15.5], [-7.35, 4.24, 16.97], [-7.35, -1.41, 16.97], [-4.9, 5.66, 18.44], [-7.35, -1.41, 19.87], [-7.35, 4.24, 21.34], [-4.9, 5.66, 21.34], [-7.35, -1.41, 22.81], [-4.9, 5.66, 24.24], [-7.35, 4.24, 25.71], [-7.35, -1.41, 25.71], [-4.96, 5.63, 27.18], [-7.42, -1.42, 28.64], [-7.53, 4.37, 30.02], [-4.86, 5.57, 30.07], [-6.7, -0.9, 31.65], [-9.8, -2.82, 6.81], [-12.25, 4.24, 8.29], [-0.0, 2.83, 8.23], [-9.81, -2.83, 9.74], [-0.01, 2.83, 11.13], [0.0, 0.0, 12.6], [-9.8, -2.83, 12.6], [0.0, 2.83, 14.08], [-9.8, -2.83, 15.5], [0.0, 0.0, 16.97], [0.0, 2.83, 16.97], [-9.8, -2.83, 18.44], [0.0, 2.83, 19.87], [0.0, 0.0, 21.34], [-9.8, -2.83, 21.34], [0.0, 2.83, 22.81], [-9.8, -2.83, 24.24], [0.0, 0.0, 25.71], [0.0, 2.83, 25.71], [-9.87, -2.74, 27.02], [-0.25, 2.93, 28.85], [-0.02, 0.02, 29.43], [-9.85, -2.73, 29.7], [-10.52, -0.87, 31.74], [-12.25, 1.42, 6.81], [-2.45, 4.24, 8.29], [-2.45, 7.07, 8.23], [-0.01, 5.65, 9.74], [-2.46, 7.07, 11.13], [-2.45, 4.24, 12.6], [0.0, 5.66, 12.6], [-2.45, 7.07, 14.08], [0.0, 5.66, 15.5], [-2.45, 4.24, 16.97], [-2.45, 7.07, 16.97], [0.0, 5.66, 18.44], [-2.45, 7.07, 19.87], [-2.45, 4.24, 21.34], [0.0, 5.66, 21.34], [-2.45, 7.07, 22.81], [0.0, 5.66, 24.24], [-2.45, 4.24, 25.71], [-2.45, 7.07, 25.71], [-0.03, 5.64, 27.2], [-2.51, 6.73, 28.76], [-2.29, 3.88, 31.16], [-0.05, 5.69, 30.13], [-2.23, 7.66, 31.65], [-4.79, 5.69, 50.79], [-5.91, -0.56, 50.64], [-2.23, -0.2, 50.73], [-4.2, 1.03, 50.65], [-4.24, 5.63, 48.82], [-4.28, 1.53, 48.84], [-4.68, -0.88, 48.74], [-4.14, 3.35, 48.89], [-6.29, 1.37, 48.89], [-2.38, 0.93, 48.7], [-4.41, 1.16, 46.87], [-2.17, -0.4, 46.7], [-6.12, -0.49, 46.81], [-4.44, 5.45, 46.74], [-4.31, 1.51, 44.82], [-4.26, 5.76, 44.83], [-4.47, 3.46, 44.83], [-4.38, -0.9, 44.82], [-2.28, 1.2, 44.82], [-6.46, 1.22, 44.83], [-4.41, 5.43, 42.91], [-6.23, -0.4, 42.76], [-2.14, -0.4, 42.91], [-4.42, 1.19, 42.77], [-4.31, 5.75, 40.85], [-4.26, 1.52, 40.86], [-4.47, -0.78, 40.86], [-4.38, 3.34, 40.85], [-6.36, 1.2, 40.85], [-2.38, 1.22, 40.86], [-4.41, 1.19, 38.94], [-2.14, -0.4, 38.79], [-6.22, -0.4, 38.94], [-4.42, 5.44, 38.8], [-4.31, 1.52, 36.94], [-4.27, 5.79, 36.87], [-4.48, 3.47, 36.85], [-4.33, -0.91, 36.95], [-2.25, 1.21, 36.89], [-6.47, 1.21, 36.88], [-4.41, 5.5, 34.88], [-6.54, -0.32, 34.99], [-2.17, -0.49, 35.1], [-4.4, 1.04, 34.94], [-4.43, 5.87, 32.72], [-4.26, 1.36, 33.17], [-4.44, -0.67, 32.59], [-4.22, 3.18, 32.98], [-6.3, 1.27, 33.05], [-2.37, 1.06, 33.22], [-8.87, 1.45, 50.79], [-9.99, 3.68, 50.64], [-6.31, 4.04, 50.73], [-8.28, 5.27, 50.65], [-8.32, 1.39, 48.82], [-8.36, -2.71, 48.84], [-8.77, 3.36, 48.74], [-8.22, -0.89, 48.89], [-10.37, -2.88, 48.89], [-6.46, 5.17, 48.7], [-8.49, 5.4, 46.87], [-6.26, 3.84, 46.7], [-10.21, 3.75, 46.81], [-8.52, 1.21, 46.74], [-8.39, -2.73, 44.82], [-8.34, 1.52, 44.83], [-8.55, -0.78, 44.83], [-8.46, 3.34, 44.82], [-6.36, 5.44, 44.82], [-10.55, -3.02, 44.83], [-8.49, 1.19, 42.91], [-10.31, 3.84, 42.76], [-6.22, 3.84, 42.91], [-8.5, 5.44, 42.77], [-8.39, 1.51, 40.85], [-8.34, -2.72, 40.86], [-8.55, 3.46, 40.86], [-8.46, -0.9, 40.85], [-10.44, -3.04, 40.85], [-6.46, 5.47, 40.86], [-8.49, 5.43, 38.94], [-6.23, 3.84, 38.79], [-10.3, 3.84, 38.94], [-8.5, 1.19, 38.8], [-8.41, -2.74, 36.93], [-8.41, 1.56, 36.89], [-8.5, -0.79, 36.84], [-8.44, 3.35, 36.94], [-6.36, 5.46, 36.87], [-10.55, -3.04, 36.88], [-8.44, 1.21, 34.91], [-10.6, 3.87, 34.99], [-6.17, 3.91, 35.0], [-8.49, 5.34, 34.89], [-8.33, 1.58, 32.75], [-8.49, -2.83, 33.11], [-8.39, 3.52, 32.66], [-8.52, -1.01, 32.96], [-10.5, -3.04, 33.04], [-6.54, 5.52, 32.91], [-0.7, 1.45, 50.79], [-1.83, 3.68, 50.64], [-10.39, -0.2, 50.73], [-0.12, 5.27, 50.65], [-0.16, 1.39, 48.82], [-0.19, 5.78, 48.84], [-0.6, 3.36, 48.74], [-0.06, 7.59, 48.89], [-2.21, 5.61, 48.89], [-10.55, 0.93, 48.7], [-0.33, 5.4, 46.87], [-10.34, -0.4, 46.7], [-2.04, 3.75, 46.81], [-0.36, 1.21, 46.74], [-0.23, 5.75, 44.82], [-0.18, 1.52, 44.83], [-0.39, 7.71, 44.83], [-0.3, 3.34, 44.82], [-10.44, 1.2, 44.82], [-2.38, 5.47, 44.83], [-0.33, 1.19, 42.91], [-2.14, 3.84, 42.76], [-10.3, -0.4, 42.91], [-0.34, 5.44, 42.77], [-0.23, 1.51, 40.85], [-0.18, 5.76, 40.86], [-0.39, 3.46, 40.86], [-0.3, 7.58, 40.85], [-2.28, 5.44, 40.85], [-10.55, 1.22, 40.86], [-0.33, 5.43, 38.94], [-10.31, -0.4, 38.79], [-2.14, 3.84, 38.94], [-0.34, 1.19, 38.8], [-0.26, 5.68, 36.84], [-0.23, 1.57, 36.92], [-0.34, 7.65, 36.86], [-0.24, 3.36, 36.92], [-10.42, 1.22, 36.86], [-2.38, 5.49, 36.87], [-0.27, 1.16, 34.97], [-2.26, 3.99, 34.57], [-10.36, -0.26, 34.88], [-0.26, 5.45, 34.76], [-0.36, 1.45, 32.94], [-0.13, 5.8, 32.7], [-0.38, 3.39, 32.82], [-0.2, 7.6, 32.83], [-2.34, 5.59, 32.83], [-10.45, 1.28, 32.85]], "relaxed_positions_A": [[-7.35, 1.42, 6.81], [-9.8, 0.0, 8.29], [-9.8, 2.83, 8.23], [-7.36, 1.41, 9.74], [-9.81, 2.83, 11.13], [-9.8, 0.0, 12.6], [-7.35, 1.41, 12.6], [-9.8, 2.83, 14.08], [-7.35, 1.41, 15.5], [-9.8, 0.0, 16.97], [-9.8, 2.83, 16.97], [-7.35, 1.41, 18.44], [-9.8, 2.83, 19.87], [-9.8, 0.0, 21.34], [-7.35, 1.41, 21.34], [-9.8, 2.83, 22.81], [-7.35, 1.41, 24.24], [-9.8, 0.0, 25.71], [-9.8, 2.83, 25.71], [-7.2, 1.49, 27.23], [-9.7, 2.97, 28.57], [-9.9, 0.09, 29.28], [-7.61, 1.4, 30.07], [-10.41, 3.56, 31.59], [-2.45, 1.42, 6.81], [-4.9, 0.0, 8.29], [-4.9, 2.83, 8.23], [-2.46, 1.41, 9.74], [-4.91, 2.83, 11.13], [-4.9, 0.0, 12.6], [-2.45, 1.41, 12.6], [-4.9, 2.83, 14.08], [-2.45, 1.41, 15.5], [-4.9, 0.0, 16.97], [-4.9, 2.83, 16.97], [-2.45, 1.41, 18.44], [-4.9, 2.83, 19.87], [-4.9, 0.0, 21.34], [-2.45, 1.41, 21.34], [-4.9, 2.83, 22.81], [-2.45, 1.41, 24.24], [-4.9, 0.0, 25.71], [-4.9, 2.83, 25.71], [-2.44, 1.28, 27.14], [-4.47, 3.01, 28.79], [-4.79, 0.06, 30.03], [-2.37, 1.35, 29.93], [-6.11, 3.34, 31.78], [-4.9, 5.66, 6.81], [-7.35, 4.24, 8.29], [-7.35, -1.41, 8.23], [-4.91, 5.65, 9.74], [-7.36, -1.41, 11.13], [-7.35, 4.24, 12.6], [-4.9, 5.66, 12.6], [-7.35, -1.41, 14.08], [-4.9, 5.66, 15.5], [-7.35, 4.24, 16.97], [-7.35, -1.41, 16.97], [-4.9, 5.66, 18.44], [-7.35, -1.41, 19.87], [-7.35, 4.24, 21.34], [-4.9, 5.66, 21.34], [-7.35, -1.41, 22.81], [-4.9, 5.66, 24.24], [-7.35, 4.24, 25.71], [-7.35, -1.41, 25.71], [-4.95, 5.65, 27.17], [-7.4, -1.41, 28.64], [-7.49, 4.36, 29.91], [-4.84, 5.59, 30.08], [-6.69, -0.89, 31.66], [-9.8, -2.82, 6.81], [-12.25, 4.24, 8.29], [-0.0, 2.83, 8.23], [-9.81, -2.83, 9.74], [-0.01, 2.83, 11.13], [0.0, 0.0, 12.6], [-9.8, -2.83, 12.6], [0.0, 2.83, 14.08], [-9.8, -2.83, 15.5], [0.0, 0.0, 16.97], [0.0, 2.83, 16.97], [-9.8, -2.83, 18.44], [0.0, 2.83, 19.87], [0.0, 0.0, 21.34], [-9.8, -2.83, 21.34], [0.0, 2.83, 22.81], [-9.8, -2.83, 24.24], [0.0, 0.0, 25.71], [0.0, 2.83, 25.71], [-9.87, -2.75, 27.05], [-0.28, 2.93, 28.85], [-0.04, 0.01, 29.48], [-9.83, -2.75, 29.79], [-10.52, -0.83, 31.75], [-12.25, 1.42, 6.81], [-2.45, 4.24, 8.29], [-2.45, 7.07, 8.23], [-0.01, 5.65, 9.74], [-2.46, 7.07, 11.13], [-2.45, 4.24, 12.6], [0.0, 5.66, 12.6], [-2.45, 7.07, 14.08], [0.0, 5.66, 15.5], [-2.45, 4.24, 16.97], [-2.45, 7.07, 16.97], [0.0, 5.66, 18.44], [-2.45, 7.07, 19.87], [-2.45, 4.24, 21.34], [0.0, 5.66, 21.34], [-2.45, 7.07, 22.81], [0.0, 5.66, 24.24], [-2.45, 4.24, 25.71], [-2.45, 7.07, 25.71], [-0.04, 5.65, 27.16], [-2.51, 6.73, 28.75], [-2.31, 3.87, 31.18], [-0.07, 5.68, 30.15], [-2.26, 7.69, 31.65], [-4.79, 5.7, 50.79], [-5.91, -0.56, 50.64], [-2.23, -0.19, 50.74], [-4.2, 1.03, 50.66], [-4.24, 5.64, 48.82], [-4.28, 1.54, 48.84], [-4.69, -0.88, 48.74], [-4.14, 3.36, 48.89], [-6.3, 1.37, 48.89], [-2.39, 0.93, 48.7], [-4.41, 1.16, 46.88], [-2.18, -0.4, 46.7], [-6.13, -0.49, 46.82], [-4.44, 5.45, 46.74], [-4.32, 1.51, 44.83], [-4.27, 5.77, 44.83], [-4.48, 3.47, 44.83], [-4.38, -0.9, 44.83], [-2.28, 1.2, 44.82], [-6.47, 1.23, 44.83], [-4.41, 5.44, 42.91], [-6.23, -0.4, 42.76], [-2.14, -0.4, 42.91], [-4.42, 1.2, 42.77], [-4.32, 5.76, 40.86], [-4.27, 1.52, 40.86], [-4.48, -0.78, 40.86], [-4.38, 3.34, 40.86], [-6.36, 1.2, 40.85], [-2.39, 1.23, 40.86], [-4.41, 1.19, 38.94], [-2.15, -0.4, 38.79], [-6.23, -0.4, 38.94], [-4.42, 5.44, 38.8], [-4.32, 1.54, 36.93], [-4.28, 5.77, 36.86], [-4.47, 3.48, 36.86], [-4.33, -0.91, 36.95], [-2.26, 1.2, 36.9], [-6.47, 1.21, 36.89], [-4.41, 5.5, 34.89], [-6.5, -0.33, 34.98], [-2.2, -0.48, 35.09], [-4.4, 1.04, 34.95], [-4.42, 5.85, 32.74], [-4.27, 1.38, 33.15], [-4.43, -0.68, 32.63], [-4.24, 3.2, 32.98], [-6.28, 1.26, 33.05], [-2.37, 1.09, 33.24], [-8.87, 1.46, 50.79], [-10.0, 3.69, 50.64], [-6.32, 4.05, 50.74], [-8.29, 5.28, 50.66], [-8.33, 1.39, 48.82], [-8.36, -2.7, 48.84], [-8.77, 3.37, 48.74], [-8.23, -0.89, 48.89], [-10.38, -2.87, 48.89], [-6.47, 5.18, 48.7], [-8.5, 5.41, 46.88], [-6.26, 3.85, 46.7], [-10.21, 3.76, 46.82], [-8.52, 1.21, 46.74], [-8.4, -2.73, 44.83], [-8.35, 1.52, 44.83], [-8.56, -0.78, 44.83], [-8.47, 3.34, 44.83], [-6.36, 5.45, 44.82], [-10.55, -3.01, 44.83], [-8.5, 1.19, 42.91], [-10.31, 3.84, 42.76], [-6.23, 3.84, 42.91], [-8.51, 5.44, 42.77], [-8.4, 1.51, 40.86], [-8.35, -2.72, 40.86], [-8.56, 3.47, 40.86], [-8.47, -0.9, 40.86], [-10.45, -3.04, 40.85], [-6.47, 5.47, 40.86], [-8.5, 5.44, 38.94], [-6.23, 3.84, 38.79], [-10.31, 3.84, 38.94], [-8.51, 1.2, 38.8], [-8.42, -2.72, 36.92], [-8.41, 1.55, 36.88], [-8.5, -0.77, 36.87], [-8.44, 3.34, 36.94], [-6.36, 5.46, 36.88], [-10.55, -3.05, 36.9], [-8.43, 1.22, 34.92], [-10.56, 3.86, 34.97], [-6.22, 3.93, 34.98], [-8.48, 5.33, 34.89], [-8.35, 1.56, 32.78], [-8.5, -2.83, 33.09], [-8.41, 3.51, 32.73], [-8.51, -1.0, 32.97], [-10.49, -3.03, 33.08], [-6.54, 5.51, 32.93], [-0.71, 1.46, 50.79], [-1.83, 3.69, 50.64], [-10.4, -0.19, 50.74], [-0.12, 5.28, 50.66], [-0.16, 1.39, 48.82], [-0.2, 5.78, 48.84], [-0.61, 3.37, 48.74], [-0.06, 7.6, 48.89], [-2.21, 5.61, 48.89], [-10.55, 0.93, 48.7], [-0.33, 5.41, 46.88], [-10.34, -0.4, 46.7], [-2.05, 3.76, 46.82], [-0.36, 1.21, 46.74], [-0.23, 5.76, 44.83], [-0.18, 1.52, 44.83], [-0.39, 7.71, 44.83], [-0.3, 3.34, 44.83], [-10.45, 1.2, 44.82], [-2.39, 5.47, 44.83], [-0.33, 1.19, 42.91], [-2.15, 3.84, 42.76], [-10.31, -0.4, 42.91], [-0.34, 5.44, 42.77], [-0.23, 1.51, 40.86], [-0.18, 5.77, 40.86], [-0.39, 3.47, 40.86], [-0.3, 7.59, 40.86], [-2.28, 5.45, 40.85], [-10.55, 1.23, 40.86], [-0.33, 5.44, 38.94], [-10.31, -0.4, 38.79], [-2.14, 3.84, 38.94], [-0.34, 1.2, 38.8], [-0.26, 5.71, 36.84], [-0.23, 1.56, 36.9], [-0.35, 7.68, 36.88], [-0.25, 3.35, 36.93], [-10.42, 1.22, 36.87], [-2.39, 5.47, 36.88], [-0.28, 1.16, 34.98], [-2.23, 3.99, 34.6], [-10.41, -0.25, 34.86], [-0.26, 5.45, 34.78], [-0.35, 1.44, 32.96], [-0.18, 5.8, 32.66], [-0.37, 3.39, 32.81], [-0.22, 7.62, 32.79], [-2.31, 5.59, 32.83], [-10.47, 1.28, 32.86]], "largest_force_eV_per_A": 0.024}, "notes_on_the_results": {"warnings": ["The joined cell has rearranged, moving an atom of Na in Na₃P by 1.8 Å, and another search could end elsewhere.", "In the joined cell, through much of the slab of Pb₂ZrTiO₆, some distances between neighbours have changed by about 0.3 Å beyond any strain, so it may no longer have the structure that is named.", "The comparison with measurements had no search of the whole zone, and took every spin–orbit shift from r²SCAN, so it doesn't test how the edges of Pb₂ZrTiO₆ are found here."]}, "run_times": ["structure search with the learned potential PET-MAD and D3 (270 atoms): 1,049 s on 16 vCPUs (Intel Xeon).", "r²SCAN+rVV10 potentials and edges of a bulk crystal in our DFT code, 2 runs (8 to 10 atoms): 7 to 24 s each on 16 vCPUs (AMD EPYC, Intel Xeon).", "HSE06 band edges of a bulk crystal in our DFT code, 2 runs (8 to 10 atoms): 6 to 39 s each on 16 vCPUs (AMD EPYC, Intel Xeon).", "r²SCAN+rVV10 relaxation of a slab in our DFT code, 5 runs (120 to 270 atoms): 114 to 1,840 s each on 16 vCPUs (AMD EPYC, Intel Xeon).", "r²SCAN+rVV10 single point of a slab in our DFT code, 2 runs (270 atoms): 232 to 252 s each on 60 vCPUs (Intel Xeon).", "r²SCAN+rVV10 single point of a slab in our DFT code, 3 runs (120 to 150 atoms): 130 to 226 s each on 16 vCPUs (Intel Xeon).", "HSE06 band edges of Na₃P, at listed points and over the zone, in our DFT code (8 atoms): 9 s on 16 vCPUs (AMD EPYC).", "HSE06 band edges of Pb₂ZrTiO₆, at listed points and over the zone, in our DFT code (10 atoms): 21 s on 16 vCPUs (AMD EPYC).", "HSE06 band edges of Pb₂ZrTiO₆ over the zone, without and with spin–orbit coupling, each started from r²SCAN, in our DFT code (10 atoms): 351 s on 16 vCPUs (Intel Xeon)."]}